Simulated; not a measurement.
{"formula": "Fr3PtO4", "space_group": "I4/mmm", "property": "relaxed structure and formation energy", "method": {"name": "r²SCAN", "program": "our DFT code", "known_error": "On oxides and halides in our tests, it missed measured formation enthalpies by 0.07 eV per atom and volumes by 1% on average."}, "notes": ["A learned potential took the relaxation's first steps, and DFT finished it. No distortion of lower symmetry was looked for, except any that an order of spins or orbitals brings, so the crystal may be unstable against one.", "The values with spin–orbit coupling rest on a further run, with no atom moved and the spins started along c. All the others leave it out. In our tests on six compounds, our DFT code and VASP differed by 0.01 eV per atom on average in the coupling's effect on the formation energy.", "The hull is built from a list of measured and predicted phases of these elements, in the same method. Most of those were relaxed by a learned potential and then loosely by DFT, which in a few left the potential's cell as it was.", "A label such as Fr1 counts that element's sites, in the structure's order.", "The formation energy is relative to bcc Fr (a calculated form, as the solid has never been made), fcc Pt and O₂ molecules.", "Our list of phases has no other structure of this formula, so none was compared.", "Nearly all the compounds of Fr from which the hull is built are copies of like elements' compounds, so a missing competing phase is likelier than usual.", "Francium has no stable isotope, so this crystal is radioactive.", "Its gap is called direct or indirect in the zone of the magnetic cell, which is twice as large as the crystal's primitive cell and folds its bands.", "The magnetic orders were compared without spin–orbit coupling, which is strong on Pt, and can change which is lowest.", "r²SCAN can choose the wrong magnetic order, or give one to a crystal that really has none."], "caution": "Some of these results are doubtful; see the notes after them.", "values": {"formation_energy_eV_per_atom": -1.136, "energy_above_hull_meV_per_atom": 0, "band_gap_eV": 0.85, "gap_is_direct": false, "least_direct_gap_eV": 0.9, "density_g_per_cm3": 7.85, "volume_Å3_per_atom": 24.54, "magnetic_order": "antiferromagnetic", "kind_of_order_is_decided_in_this_method": true, "net_moment_μB_per_formula_unit": 0.0, "formation_energy_with_spin_orbit_eV_per_atom": -1.15, "band_gap_with_spin_orbit_eV": 0.77, "dimensions_of_bonding": 3, "is_polar": false, "nearest_neighbours_Å": {"Pt–O": 1.89, "Fr–O": 3.05}, "neighbours": {"Fr1": "4 O at 3.05 Å [FrO₄ square]", "Fr2": "8 O at 3.24 Å", "Pt": "4 O at 1.89 Å [PtO₄ square]", "O": "1 Pt at 1.89 Å and 5 Fr (1 at 3.05 and 4 at 3.24 Å)"}, "lowest_mixture_of_other_formulas": [{"formula": "Fr3Pt2O4", "space_group": "Cmcm", "share_of_atoms": 0.375, "formation_energy_eV_per_atom": -1.122, "structure_is_by_analogy": true}, {"formula": "Fr4PtO4", "space_group": "I4/m", "share_of_atoms": 0.375, "formation_energy_eV_per_atom": -1.13, "structure_is_by_analogy": true}, {"formula": "FrO2", "space_group": "I4/mmm", "share_of_atoms": 0.25, "formation_energy_eV_per_atom": -0.891, "structure_is_by_analogy": true}], "energy_above_that_mixture_meV_per_atom": -69}, "structure": {"cell": {"a": 6.982, "c": 8.053}, "sites": [["Fr", "2a", 0, 0, 0], ["Fr", "4d", 0, 0.5, 0.25], ["Pt", "2b", 0, 0, 0.5], ["O", "8h", 0.3087, 0.3087, 0]], "relaxed_in": "r²SCAN", "before_relaxation": {"source": "a guess, made by putting other elements into another crystal's structure, with its cell estimated from like compounds, by learned potentials and a fit to DFT's volumes", "space_group": "I4/mmm", "cell": {"a": 6.991, "c": 8.078}, "sites": [["Fr", "2a", 0, 0, 0], ["Fr", "4d", 0, 0.5, 0.25], ["Pt", "2b", 0, 0, 0.5], ["O", "8h", 0.304, 0.304, 0]]}}, "notes_on_the_results": {"notes": ["The relaxed crystal is itself among the listed phases, one built by analogy with a form of Cs₃PtO₄.", "Without a U, the gap in r²SCAN of a compound with moments on an open d shell can be several times too narrow."]}, "run_times": {"relaxation_and_ground_state": ["The learned potential PET-MAD, first guess at the structure, which DFT may not use (8 atoms): 20 s on 4 vCPUs (AMD EPYC).", "Our DFT code, r²SCAN single point, 10 runs: from 9 s (8 atoms, 5×5×5 k-mesh, light settings) to 66 s (16 atoms, 64 k-points, spin-polarised, light settings) on 4 vCPUs (Intel Xeon), summing to 5.3 min.", "Our DFT code, r²SCAN single point (16 atoms, 64 k-points, spin-polarised, light settings): 8 s on 16 vCPUs (AMD EPYC).", "Our DFT code, r²SCAN relaxation (8 atoms, 5×5×5 k-mesh, spin-polarised, 6 steps): 20 s on 16 vCPUs (AMD EPYC).", "Our DFT code, r²SCAN single point with band energies, 2 runs (16 atoms, 96 k-points, spin-polarised): 16 s (bands at 43 k-points) and 22 s (bands at 6 k-points) on 16 vCPUs.", "Our DFT code, r²SCAN single point with band energies (16 atoms, 36 k-points, bands at 11 k-points, spin-polarised): 63 s on 4 vCPUs (Intel Xeon).", "Our DFT code, r²SCAN+SOC single point with band energies (16 atoms, 36 k-points, bands at 11 k-points): 75 s on 16 vCPUs (AMD EPYC).", "Together these used 64 vCPU-minutes."]}}